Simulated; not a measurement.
{"subject": "Segregation of S to the (11-24)[1-100] symmetric tilt boundary of Ru (hcp)", "series": ["Guests at the (11-24)[1-100] symmetric tilt boundary of Ru (hcp), in which the guest changes", "S at the grain boundaries of Ru (hcp), in which the boundary changes", "S at the (11-24)[1-100] symmetric tilt boundary of hcp metals, in which the host changes"], "method": "Plane-wave PAW r²SCAN, at a cutoff of 450 eV, with no spin–orbit coupling, zero-point energy or entropy. The periodic cell has 120 sites and one guest for every 0.65 nm² of the boundary, 8.3 Å from its images. Its size is fixed, and its second boundary, whose atoms are held, is 12.9 Å away. The learned potential PET-MAD proposed forms at the boundary from 51 starts. r²SCAN relaxed 9 of those forms, mostly the likeliest to be lowest. The perfect crystal, in a cell of 96 sites, was searched likewise. The starts had the guest both on sites and in holes, and an atom that it replaces goes to the perfect crystal. A guest beside a vacancy wasn't tried, and a large one may lie lower there. Relaxations ran to 0.015 eV/Å, looser than the program's default, on 6 k-points with a Gaussian smearing of 0.25 eV. Each energy is a single point on 34 k-points, at a smearing of 0.15 eV, with a search for lower electronic states, extrapolated to no smearing. In those the program solves a few k-points and interpolates to the rest, which isn't its default, and the search's trials take a coarser mesh. The other cells' meshes are about as dense. The other methods are such single points on r²SCAN's lowest structures, scaled to their own volume of Ru: PBEsol (360 eV, lengths × 0.9954) and RPBE (360 eV, lengths × 1.0116). Neighbours are an element's atoms up to 1.25 times as far as its nearest. A segregation energy is a form's energy less that of the guest's lowest form in the perfect crystal, so a negative one means that the boundary binds it. Whether the guest would dissolve or precipitate isn't tested.", "known_errors": "In our tests on 14 cases in metals, twice the area moved the lowest segregation energy by 0.04 eV on average (6% of the mean size, and at most 0.20 eV), and the change in the work of separation by 0.05 eV on average (5% of the mean size, and at most 0.39 eV). Harder searches on other potentials found a form over 0.05 eV lower, in the bulk or at the boundary, in none of 40 random cases, and on the faces in 1 of 40.", "lab_check": "This sort missed its lab check, of segregation energies in metals. Differences between guests' enthalpies in one metal were off by 0.43 eV, or 139% of their measured size. The median of three of our higher-energy boundaries stood for a polycrystal. Ours is the lowest site's energy at 0 K, while a measurement is made hot, and averages over many sites.", "clean_boundary": {"method": "r²SCAN", "crystal": "hcp", "disorientation_deg": 76.47, "energy_J_m2": 1.985, "excess_volume_A": 0.33, "work_of_separation_J_m2": 5.03, "roomiest_hole_radius_A": 2.19, "roomiest_hole_radius_in_the_bulk_A": 1.89, "repeat_in_coincidence_cells": 1, "found_by": "A search of 1,062 trials on interatomic potentials, ranked by the learned PET-MAD, varied the grains' slide, the boundary's number of atoms and its repeat, at the crystal's composition. r²SCAN relaxed the lowest candidates, and this is the lowest of those that ended soundly, or the simplest that ties with it."}, "in_the_perfect_crystal": [{"form": "in place of Ru", "r²SCAN": {"site_without_the_guest": {"neighbours": "12 Ru at a mean 2.67 Å", "Voronoi_volume_A3": 13.5}, "guest_off_that_site_A": 0.47, "guest_to_neighbours_A": {"Ru": [2.36, 2.37, 2.53, 2.53, 2.54, 2.54, 2.8, 2.81]}, "guest_Voronoi_volume_A3": 13.7, "largest_move_of_the_host_A": 0.06, "guest_Bader_charge_e": -0.56}}], "at_the_boundary": [{"form": "interstitial, on the plane", "such_places_per_nm2": 6.2, "r²SCAN": {"nearest_site_of_the_clean_cell_A": 2.11, "guest_to_neighbours_A": {"Ru": [2.22, 2.22, 2.32, 2.35, 2.35, 2.44, 2.45, 2.71]}, "guest_Voronoi_volume_A3": 11.1, "largest_move_of_the_host_A": 0.12, "guest_Bader_charge_e": -0.61, "segregation_energy_eV": -2.37}}, {"form": "in place of Ru, 1.2 Å from the plane", "such_places_per_nm2": 12.4, "r²SCAN": {"site_without_the_guest": {"neighbours": "10 Ru at a mean 2.63 Å", "Voronoi_volume_A3": 14.0}, "guest_off_that_site_A": 0.35, "guest_to_neighbours_A": {"Ru": [2.27, 2.34, 2.37, 2.39, 2.39, 2.8, 2.81]}, "guest_Voronoi_volume_A3": 13.4, "largest_move_of_the_host_A": 0.28, "guest_Bader_charge_e": -0.6, "segregation_energy_eV": -2.32}}, {"form": "interstitial, on the plane", "such_places_per_nm2": 6.2, "r²SCAN": {"nearest_site_of_the_clean_cell_A": 1.62, "guest_to_neighbours_A": {"Ru": [2.16, 2.16, 2.19, 2.32, 2.32]}, "guest_Voronoi_volume_A3": 12.7, "largest_move_of_the_host_A": 0.66, "guest_Bader_charge_e": -0.52, "segregation_energy_eV": -1.39}}, {"form": "near a site of Ru, whose atom it has pushed into a hole, 1.1 Å from the plane", "such_places_per_nm2": 12.4, "r²SCAN": {"site_without_the_guest": {"neighbours": "10 Ru at a mean 2.63 Å", "Voronoi_volume_A3": 14.0}, "guest_off_that_site_A": 0.61, "guest_to_neighbours_A": {"Ru": [2.31, 2.33, 2.37, 2.39, 2.39, 2.4, 2.88]}, "guest_Voronoi_volume_A3": 13.1, "largest_move_of_the_host_but_for_the_pushed_atom_A": 0.36, "guest_Bader_charge_e": -0.59, "segregation_energy_eV": -1.26}}, {"form": "in place of Ru, on the plane (the roomiest site)", "such_places_per_nm2": 6.2, "r²SCAN": {"site_without_the_guest": {"neighbours": "12 Ru at a mean 2.77 Å", "Voronoi_volume_A3": 15.5}, "guest_off_that_site_A": 0.78, "guest_to_neighbours_A": {"Ru": [2.28, 2.28, 2.54, 2.54, 2.76, 2.76]}, "guest_Voronoi_volume_A3": 16.0, "largest_move_of_the_host_A": 0.11, "guest_Bader_charge_e": -0.53, "segregation_energy_eV": -1.21}}, {"form": "near a site of Ru, whose atom it has pushed into a hole, 2.5 Å from the plane", "such_places_per_nm2": 12.4, "r²SCAN": {"site_without_the_guest": {"neighbours": "11 Ru at a mean 2.68 Å", "Voronoi_volume_A3": 14.6}, "guest_off_that_site_A": 0.72, "guest_to_neighbours_A": {"Ru": [2.21, 2.26, 2.27, 2.32, 2.41, 2.64]}, "guest_Voronoi_volume_A3": 12.3, "largest_move_of_the_host_but_for_the_pushed_atom_A": 0.32, "guest_Bader_charge_e": -0.56, "segregation_energy_eV": -1.1}}, {"form": "in place of Ru, 3.6 Å from the plane (the tightest site)", "such_places_per_nm2": 12.4, "r²SCAN": {"site_without_the_guest": {"neighbours": "12 Ru at a mean 2.67 Å", "Voronoi_volume_A3": 13.4}, "guest_off_that_site_A": 0.41, "guest_to_neighbours_A": {"Ru": [2.3, 2.31, 2.43, 2.59, 2.61, 2.72, 2.78, 2.81]}, "guest_Voronoi_volume_A3": 13.5, "largest_move_of_the_host_A": 0.24, "guest_Bader_charge_e": -0.56, "segregation_energy_eV": -0.63}}], "lowest_form": {"segregation_energy_eV": {"r²SCAN": -2.37, "PBEsol": -2.51, "RPBE": -2.22}, "agreement": "The methods agree on the sign. In r²SCAN, PBEsol and RPBE the boundary binds the guest. They span 0.29 eV, or 12% of the largest."}, "cohesion": {"method": "The cell is parted at the weakest cut that was found for the clean boundary (others may be as weak) by 13 Å of vacuum, with a dipole correction, and relaxed. The change in the work of separation is the guest's energy on the faces less that in its lowest form at the boundary (Rice and Wang's measure), so a positive one strengthens it and a negative one embrittles it. This is ideal brittle parting, with no plasticity, and it matters only as far as the guest gathers there. r²SCAN relaxed 3 of the potential's forms on the faces.", "lab_check": "This sort passed its lab check, of the sign of a guest's effect on cohesion in metals. Most of those measurements are loose, and the size of the change is unchecked.", "doubts": ["Some of these results are doubtful; see the notes after them."], "with_the_guest_in_its_lowest_form_on_or_just_under_either_face": {"form": "added, 1.3 Å beyond the outermost plane of a face", "r²SCAN": {"guest_to_neighbours_A": {"Ru": [2.31, 2.32, 2.34]}, "largest_move_of_the_host_A": 0.06, "guest_Bader_charge_e": -0.57, "change_in_work_function_eV": 0.35, "segregation_energy_eV": -4.85}, "change_in_work_of_separation_eV_per_guest": {"r²SCAN": -2.48, "PBEsol": -2.2, "RPBE": -2.43}, "at_this_coverage": {"r²SCAN": {"J_m2": -0.62, "percent_of_the_clean_work": -12.2}}, "agreement": "The methods agree on the sign. In r²SCAN, PBEsol and RPBE it lowers the work of separation of the boundary. They span 0.28 eV, or 11% of the largest."}, "with_the_guest_left_where_that_cut_finds_it": "the same form", "notes_on_the_results": {"doubts": ["In r²SCAN, on the faces, the cell without the guest is magnetic, which may be an artefact."]}}, "structure": {"about": "The lowest form at the boundary, relaxed in r²SCAN, in Å, from the guest outwards. The boundary is normal to z.", "cell": [[4.684, -6.886, 0.0], [4.684, 6.886, 0.0], [0.0, 0.0, 25.767]], "atoms": "S 0.00 0.00 0.00; Ru 1.10 0.36 -1.89; Ru 1.10 0.36 1.89; Ru -2.07 -1.04 0.00; Ru -1.36 1.48 1.22; Ru -1.37 1.48 -1.22; Ru 0.27 -2.11 1.20; Ru 0.26 -2.11 -1.20; Ru 1.09 2.48 0.00; Ru 2.67 -1.09 0.00; Ru -1.33 -0.72 2.69; Ru -1.33 -0.72 -2.69; Ru 0.30 2.74 2.68; Ru 0.30 2.74 -2.68; Ru 3.41 1.41 -1.17; Ru 3.41 1.41 1.17; Ru -3.63 0.38 1.84; Ru -3.63 0.37 -1.84; Ru -2.10 -3.07 1.82; Ru -2.10 -3.07 -1.82; Ru 1.08 -1.78 3.60; Ru 1.08 -1.78 -3.60; Ru 3.37 -0.70 -2.66; Ru 3.37 -0.70 2.66; Ru 2.59 -3.04 -1.83; Ru 2.60 -3.04 1.83; Ru 0.27 0.60 4.39; Ru 0.27 0.60 -4.39; Ru -2.12 1.66 3.62; Ru -2.12 1.66 -3.62; Ru 1.06 -4.49 0.00; Ru 2.60 1.69 3.60; Ru 2.60 1.69 -3.60; Ru 0.30 -4.18 2.67; Ru 0.30 -4.18 -2.67; Ru 0.26 4.84 -1.18; Ru 0.26 4.84 1.18; Ru -1.29 -2.83 4.37; Ru -1.29 -2.83 -4.37; Ru -2.06 -0.46 5.22; Ru -2.06 -0.46 -5.22; Ru 2.62 -0.45 5.22; Ru 2.62 -0.45 -5.22; Ru -1.29 4.05 4.37; Ru -1.29 4.05 -4.37; Ru 1.05 2.99 5.22; Ru 1.05 2.99 -5.22; Ru 0.27 -1.52 6.04; Ru 0.27 -1.52 -6.05; Ru 1.08 5.11 -3.59; Ru 1.08 5.11 3.58; Ru -1.29 1.92 6.05; Ru -1.29 1.92 -6.05; Ru 1.04 -3.90 5.23; Ru 1.04 -3.90 -5.23; Ru 1.06 0.87 6.90; Ru 1.06 0.87 -6.90; Ru -2.07 -2.57 6.89; Ru -2.07 -2.57 -6.90; Ru 0.27 -6.29 4.37; Ru 0.27 -6.29 -4.38; Ru 2.61 -2.57 6.90; Ru 2.61 -2.57 -6.90; Ru -1.30 -0.20 7.72; Ru -1.30 -0.20 -7.72; Ru -3.63 0.87 6.90; Ru -3.63 0.87 -6.90; Ru -1.28 -4.97 6.04; Ru -1.29 -4.97 -6.05; Ru 0.27 5.36 6.04; Ru 0.27 5.36 -6.04; Ru 0.28 3.24 7.71; Ru 0.28 3.24 -7.71; Ru 3.39 -0.20 7.71; Ru 3.39 -0.20 -7.72; Ru 0.28 -3.64 7.72; Ru 0.28 -3.64 -7.72; Ru 1.05 -1.26 8.56; Ru 1.05 -1.26 -8.57; Ru -2.07 2.19 8.57; Ru -2.07 2.19 -8.57; Ru 2.61 2.19 8.56; Ru 2.61 2.19 -8.57; Ru -3.63 -1.26 8.56; Ru -3.63 -1.26 -8.56; Ru 0.23 1.12 9.34; Ru 0.23 1.12 -9.34; Ru -1.25 -2.32 9.34; Ru -1.25 -2.32 -9.34; Ru -1.25 4.57 9.34; Ru -1.25 4.57 -9.34; Ru -2.04 0.07 10.27; Ru -2.04 0.07 -10.28; Ru 2.64 0.06 10.27; Ru 2.64 0.06 -10.28; Ru 1.02 -3.38 10.27; Ru 1.02 -3.38 -10.28; Ru 1.02 3.51 10.27; Ru 1.02 3.51 -10.28; Ru 0.23 -5.76 9.34; Ru 0.23 -5.76 -9.34; Ru 0.25 -1.04 11.10; Ru 0.25 -1.04 -11.10; Ru -1.27 2.40 11.10; Ru -1.27 2.40 -11.10; Ru 1.05 1.38 11.72; Ru 1.05 1.38 -11.72; Ru -1.27 -4.48 11.10; Ru -1.27 -4.48 -11.10; Ru -2.07 -2.06 11.72; Ru -2.07 -2.06 -11.72; Ru 2.61 -2.06 11.72; Ru 2.61 -2.06 -11.72; Ru -3.63 1.38 11.72; Ru -3.63 1.38 -11.72; Ru 0.25 5.85 11.10; Ru 0.25 5.85 -11.10; Ru -1.28 0.39 12.88; Ru 0.27 -3.05 12.88; Ru 3.40 0.39 12.88; Ru 0.26 3.84 12.88"}, "run_times": ["relaxations with the learned potential PET-MAD, which propose the guest's sites, 3 runs (96 to 120 atoms): 98 to 269 s each on 16 vCPUs (AMD EPYC, Intel Xeon).", "r²SCAN relaxation, 15 runs (96 to 121 atoms): 79 to 1,256 s each on 8 vCPUs (AMD EPYC, Intel Xeon).", "r²SCAN single point, with a search for lower electronic states, in the DFT code, 2 runs (96 atoms): 659 to 876 s each on 8 vCPUs (AMD EPYC).", "PBEsol stresses of the perfect crystal, for its lattice, in the DFT code (2 atoms): 13 s on 16 vCPUs (AMD EPYC).", "PBEsol single point, with a search for lower electronic states, in the DFT code, 2 runs (96 atoms): 295 to 444 s each on 8 vCPUs (AMD EPYC).", "RPBE stresses of the perfect crystal, for its lattice, in the DFT code (2 atoms): 13 s on 16 vCPUs (AMD EPYC).", "RPBE single point, with a search for lower electronic states, in the DFT code, 2 runs (96 atoms): 255 to 619 s each on 8 vCPUs (AMD EPYC).", "r²SCAN single point, with a search for lower electronic states, in the DFT code, 2 runs (120 atoms): 40 to 103 s each on one H200.", "r²SCAN single point, with a search for lower electronic states, in the DFT code, 9 runs (120 to 121 atoms): 39 to 149 s each on one H100.", "PBEsol single point, with a search for lower electronic states, in the DFT code, 2 runs (121 atoms): 26 to 33 s each on one H100.", "PBEsol single point, with a search for lower electronic states, in the DFT code (120 atoms): 270 s on 16 vCPUs (AMD EPYC).", "RPBE single point, with a search for lower electronic states, in the DFT code, 2 runs (121 atoms): 22 to 43 s each on one H100.", "RPBE single point, with a search for lower electronic states, in the DFT code (120 atoms): 363 s on 16 vCPUs (AMD EPYC).", "r²SCAN relaxation, 2 runs (119 to 120 atoms): 610 to 705 s each on 16 vCPUs (AMD EPYC).", "r²SCAN relaxation, 4 runs (120 to 121 atoms): 23 to 57 s each on one H100.", "PBEsol single point, with a search for lower electronic states, in the DFT code (120 atoms): 29 s on one H200.", "RPBE single point, with a search for lower electronic states, in the DFT code (120 atoms): 47 s on one H200."]}